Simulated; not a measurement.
{"formula": "Al2GeO5", "space_group": "P-1", "property": "infrared spectrum", "method": {"name": "r²SCAN, from the harmonic vibrations at Γ and the Born charges", "program": "dft", "known_error": "In our tests of r²SCAN on 200 measured infrared and Raman lines of 41 crystals, half of the frequencies were within 1.6% and nine in ten within 7%, soft ones worst, but no intensity was compared with a measurement."}, "notes": ["By symmetry, the optical modes are 48Ag, seen in Raman spectra alone; and 45Au, seen in infrared spectra alone.", "Only a few kinds of bond are examined in naming a mode's motion, so it may also stretch others.", "The lines are at their harmonic, transverse frequencies. Stability away from Γ wasn't calculated. Intensities are areas, averaged over directions and for a mole of the formula as it's written. A relative one has the largest as 100, and is null where symmetry forbids the line. Only the main shares of the kinetic energy are given.", "The remaining notes are on the crystal's structure and ground state.", "The gap in r²SCAN is typically 20 to 30% too narrow, by our tests."], "caution": "Some of these results are doubtful; see the notes after them.", "structure": {"cell": {"a": 5.641, "b": 7.262, "c": 8.03, "alpha": 73.91, "beta": 89.86, "gamma": 78.86}, "sites": [["Al", "2i", 0.0446, 0.3177, 0.2971], ["Al", "2i", 0.1409, 0.9025, 0.3898], ["Al", "2i", 0.3392, 0.1078, 0.0885], ["Al", "2i", 0.4484, 0.7083, 0.6974], ["Ge", "2i", 0.2059, 0.7015, 0.066], ["Ge", "2i", 0.309, 0.2944, 0.6679], ["O", "2i", 0.048, 0.2918, 0.0597], ["O", "2i", 0.0583, 0.2833, 0.5475], ["O", "2i", 0.1367, 0.8826, 0.631], ["O", "2i", 0.1639, 0.8989, 0.159], ["O", "2i", 0.2519, 0.5117, 0.7326], ["O", "2i", 0.258, 0.4882, 0.2438], ["O", "2i", 0.3215, 0.1185, 0.3183], ["O", "2i", 0.3732, 0.1029, 0.8625], ["O", "2i", 0.4425, 0.7256, 0.4607], ["O", "2i", 0.4465, 0.7171, 0.9284]], "relaxed_in": "r²SCAN", "starting_structure": "a guess, made by putting other elements into another crystal's structure, and relaxing or resizing it with learned potentials"}, "values": {"infrared_active_lines": 45, "strongest_line_cm-1": 466, "its_intensity_km_per_mol": 727, "total_intensity_km_per_mol": 6012, "highest_polar_longitudinal_frequency_cm-1": 936, "lines": [{"frequency_cm-1": 137, "symmetry": "Ag", "relative_intensity": null, "raman_active": true, "kinetic_energy": "Ge 50%, O 32%, Al 18%"}, {"frequency_cm-1": 162, "symmetry": "Ag", "relative_intensity": null, "raman_active": true, "kinetic_energy": "Ge 56%, Al 25%, O 19%"}, {"frequency_cm-1": 184, "symmetry": "Au", "relative_intensity": 0, "raman_active": false, "kinetic_energy": "Ge 64%, O 23%"}, {"frequency_cm-1": 186, "symmetry": "Ag", "relative_intensity": null, "raman_active": true, "kinetic_energy": "Ge 55%, O 27%, Al 18%"}, {"frequency_cm-1": 197, "symmetry": "Ag", "relative_intensity": null, "raman_active": true, "kinetic_energy": "Ge 60%, O 21%, Al 19%"}, {"frequency_cm-1": 203, "symmetry": "Au", "relative_intensity": 2, "raman_active": false, "kinetic_energy": "Ge 51%, O 38%"}, {"frequency_cm-1": 207, "symmetry": "Ag", "relative_intensity": null, "raman_active": true, "kinetic_energy": "Ge 64%, O 23%"}, {"frequency_cm-1": 220, "symmetry": "Au", "relative_intensity": 3, "raman_active": false, "kinetic_energy": "Ge 67%, O 25%"}, {"frequency_cm-1": 224, "symmetry": "Au", "relative_intensity": 4, "raman_active": false, "kinetic_energy": "O 52%, Al 29%, Ge 19%"}, {"frequency_cm-1": 239, "symmetry": "Ag", "relative_intensity": null, "raman_active": true, "kinetic_energy": "Al 45%, O 39%, Ge 16%"}, {"frequency_cm-1": 243, "symmetry": "Ag", "relative_intensity": null, "raman_active": true, "kinetic_energy": "Ge 44%, O 28%, Al 28%"}, {"frequency_cm-1": 249, "symmetry": "Ag", "relative_intensity": null, "raman_active": true, "kinetic_energy": "O 46%, Ge 38%, Al 15%"}, {"frequency_cm-1": 251, "symmetry": "Au", "relative_intensity": 0, "raman_active": false, "kinetic_energy": "Al 63%, O 31%"}, {"frequency_cm-1": 264, "symmetry": "Ag", "relative_intensity": null, "raman_active": true, "kinetic_energy": "Al 54%, O 28%, Ge 18%"}, {"frequency_cm-1": 268, "symmetry": "Au", "relative_intensity": 2, "raman_active": false, "kinetic_energy": "O 40%, Al 30%, Ge 29%"}, {"frequency_cm-1": 276, "symmetry": "Au", "relative_intensity": 3, "raman_active": false, "kinetic_energy": "O 45%, Al 44%"}, {"frequency_cm-1": 278, "symmetry": "Ag", "relative_intensity": null, "raman_active": true, "kinetic_energy": "Al 43%, O 40%, Ge 17%"}, {"frequency_cm-1": 287, "symmetry": "Ag", "relative_intensity": null, "raman_active": true, "kinetic_energy": "O 64%, Al 34%"}, {"frequency_cm-1": 296, "symmetry": "Au", "relative_intensity": 3, "raman_active": false, "kinetic_energy": "O 46%, Al 30%, Ge 24%"}, {"frequency_cm-1": 303, "symmetry": "Ag", "relative_intensity": null, "raman_active": true, "kinetic_energy": "O 64%, Al 25%"}, {"frequency_cm-1": 304, "symmetry": "Au", "relative_intensity": 11, "raman_active": false, "kinetic_energy": "O 50%, Al 29%, Ge 22%"}, {"frequency_cm-1": 313, "symmetry": "Au", "relative_intensity": 9, "raman_active": false, "kinetic_energy": "O 51%, Al 31%, Ge 17%"}, {"frequency_cm-1": 322, "symmetry": "Ag", "relative_intensity": null, "raman_active": true, "kinetic_energy": "O 74%, Al 21%"}, {"frequency_cm-1": 326, "symmetry": "Au", "relative_intensity": 2, "raman_active": false, "kinetic_energy": "O 58%, Al 37%"}, {"frequency_cm-1": 329, "symmetry": "Ag", "relative_intensity": null, "raman_active": true, "kinetic_energy": "O 53%, Al 43%"}, {"frequency_cm-1": 337, "symmetry": "Au", "relative_intensity": 9, "raman_active": false, "kinetic_energy": "O 74%, Al 18%"}, {"frequency_cm-1": 341, "symmetry": "Au", "relative_intensity": 6, "raman_active": false, "kinetic_energy": "O 66%, Al 29%"}, {"frequency_cm-1": 342, "symmetry": "Ag", "relative_intensity": null, "raman_active": true, "kinetic_energy": "Al 51%, O 42%"}, {"frequency_cm-1": 357, "symmetry": "Ag", "relative_intensity": null, "raman_active": true, "kinetic_energy": "O 65%, Al 29%"}, {"frequency_cm-1": 358, "symmetry": "Au", "relative_intensity": 8, "raman_active": false, "kinetic_energy": "O 72%, Al 24%"}, {"frequency_cm-1": 363, "symmetry": "Ag", "relative_intensity": null, "raman_active": true, "kinetic_energy": "O 62%, Al 33%"}, {"frequency_cm-1": 374, "symmetry": "Ag", "relative_intensity": null, "raman_active": true, "kinetic_energy": "Al 55%, O 44%"}, {"frequency_cm-1": 375, "symmetry": "Au", "relative_intensity": 22, "raman_active": false, "kinetic_energy": "O 60%, Al 37%"}, {"frequency_cm-1": 388, "symmetry": "Au", "relative_intensity": 12, "raman_active": false, "kinetic_energy": "O 55%, Al 32%"}, {"frequency_cm-1": 389, "symmetry": "Au", "relative_intensity": 28, "raman_active": false, "kinetic_energy": "O 62%, Al 28%"}, {"frequency_cm-1": 393, "symmetry": "Ag", "relative_intensity": null, "raman_active": true, "kinetic_energy": "O 77%, Al 21%"}, {"frequency_cm-1": 413, "symmetry": "Ag", "relative_intensity": null, "raman_active": true, "kinetic_energy": "O 63%, Al 31%"}, {"frequency_cm-1": 413, "symmetry": "Au", "relative_intensity": 14, "raman_active": false, "kinetic_energy": "O 72%, Al 21%"}, {"frequency_cm-1": 418, "symmetry": "Ag", "relative_intensity": null, "raman_active": true, "kinetic_energy": "O 68%, Al 30%", "motion": "stretches Al–O"}, {"frequency_cm-1": 429, "symmetry": "Au", "relative_intensity": 15, "raman_active": false, "kinetic_energy": "O 62%, Al 31%"}, {"frequency_cm-1": 432, "symmetry": "Ag", "relative_intensity": null, "raman_active": true, "kinetic_energy": "O 72%, Al 27%", "motion": "stretches Al–O"}, {"frequency_cm-1": 445, "symmetry": "Au", "relative_intensity": 19, "raman_active": false, "kinetic_energy": "O 63%, Al 30%", "motion": "stretches Al–O"}, {"frequency_cm-1": 452, "symmetry": "Au", "relative_intensity": 18, "raman_active": false, "kinetic_energy": "O 62%, Al 34%", "motion": "stretches Al–O"}, {"frequency_cm-1": 457, "symmetry": "Ag", "relative_intensity": null, "raman_active": true, "kinetic_energy": "O 60%, Al 34%", "motion": "stretches Al–O"}, {"frequency_cm-1": 466, "symmetry": "Au", "relative_intensity": 100, "raman_active": false, "kinetic_energy": "O 49%, Al 49%", "motion": "stretches Al–O"}, {"frequency_cm-1": 469, "symmetry": "Ag", "relative_intensity": null, "raman_active": true, "kinetic_energy": "O 74%, Al 24%"}, {"frequency_cm-1": 472, "symmetry": "Ag", "relative_intensity": null, "raman_active": true, "kinetic_energy": "O 49%, Al 42%", "motion": "stretches Al–O"}, {"frequency_cm-1": 473, "symmetry": "Au", "relative_intensity": 15, "raman_active": false, "kinetic_energy": "O 56%, Al 37%", "motion": "stretches Al–O"}, {"frequency_cm-1": 477, "symmetry": "Ag", "relative_intensity": null, "raman_active": true, "kinetic_energy": "O 55%, Al 43%", "motion": "stretches Al–O"}, {"frequency_cm-1": 481, "symmetry": "Ag", "relative_intensity": null, "raman_active": true, "kinetic_energy": "O 80%, Al 15%", "motion": "stretches Al–O"}, {"frequency_cm-1": 487, "symmetry": "Au", "relative_intensity": 8, "raman_active": false, "kinetic_energy": "Al 48%, O 44%", "motion": "stretches Al–O"}, {"frequency_cm-1": 495, "symmetry": "Au", "relative_intensity": 0, "raman_active": false, "kinetic_energy": "O 59%, Al 35%"}, {"frequency_cm-1": 506, "symmetry": "Au", "relative_intensity": 9, "raman_active": false, "kinetic_energy": "O 89%", "motion": "stretches Al–O"}, {"frequency_cm-1": 509, "symmetry": "Ag", "relative_intensity": null, "raman_active": true, "kinetic_energy": "O 81%", "motion": "stretches Al–O"}, {"frequency_cm-1": 515, "symmetry": "Au", "relative_intensity": 35, "raman_active": false, "kinetic_energy": "O 65%, Al 32%", "motion": "stretches Al–O"}, {"frequency_cm-1": 530, "symmetry": "Ag", "relative_intensity": null, "raman_active": true, "kinetic_energy": "O 73%, Al 23%", "motion": "stretches Al–O"}, {"frequency_cm-1": 533, "symmetry": "Au", "relative_intensity": 17, "raman_active": false, "kinetic_energy": "O 71%, Al 27%", "motion": "stretches Al–O"}, {"frequency_cm-1": 537, "symmetry": "Ag", "relative_intensity": null, "raman_active": true, "kinetic_energy": "O 84%", "motion": "stretches Al–O"}, {"frequency_cm-1": 545, "symmetry": "Au", "relative_intensity": 93, "raman_active": false, "kinetic_energy": "O 80%, Al 19%", "motion": "stretches Al–O"}, {"frequency_cm-1": 550, "symmetry": "Ag", "relative_intensity": null, "raman_active": true, "kinetic_energy": "O 90%"}, {"frequency_cm-1": 559, "symmetry": "Au", "relative_intensity": 31, "raman_active": false, "kinetic_energy": "O 63%, Al 35%", "motion": "stretches Al–O"}, {"frequency_cm-1": 560, "symmetry": "Ag", "relative_intensity": null, "raman_active": true, "kinetic_energy": "O 81%, Al 15%", "motion": "stretches Al–O"}, {"frequency_cm-1": 570, "symmetry": "Au", "relative_intensity": 54, "raman_active": false, "kinetic_energy": "O 65%, Al 33%", "motion": "stretches Al–O"}, {"frequency_cm-1": 576, "symmetry": "Ag", "relative_intensity": null, "raman_active": true, "kinetic_energy": "O 77%, Al 18%", "motion": "stretches Al–O"}, {"frequency_cm-1": 583, "symmetry": "Ag", "relative_intensity": null, "raman_active": true, "kinetic_energy": "O 56%, Al 39%", "motion": "stretches Al–O"}, {"frequency_cm-1": 591, "symmetry": "Au", "relative_intensity": 77, "raman_active": false, "kinetic_energy": "O 68%, Al 29%", "motion": "stretches Al–O"}, {"frequency_cm-1": 596, "symmetry": "Au", "relative_intensity": 16, "raman_active": false, "kinetic_energy": "O 86%", "motion": "stretches Al–O"}, {"frequency_cm-1": 602, "symmetry": "Au", "relative_intensity": 4, "raman_active": false, "kinetic_energy": "O 88%", "motion": "stretches Al–O"}, {"frequency_cm-1": 609, "symmetry": "Ag", "relative_intensity": null, "raman_active": true, "kinetic_energy": "O 89%", "motion": "stretches Al–O"}, {"frequency_cm-1": 613, "symmetry": "Ag", "relative_intensity": null, "raman_active": true, "kinetic_energy": "O 63%, Al 35%", "motion": "stretches Al–O"}, {"frequency_cm-1": 621, "symmetry": "Ag", "relative_intensity": null, "raman_active": true, "kinetic_energy": "O 73%, Al 26%", "motion": "stretches Al–O"}, {"frequency_cm-1": 639, "symmetry": "Au", "relative_intensity": 29, "raman_active": false, "kinetic_energy": "O 60%, Al 37%", "motion": "stretches Al–O"}, {"frequency_cm-1": 650, "symmetry": "Ag", "relative_intensity": null, "raman_active": true, "kinetic_energy": "Al 71%, O 25%", "motion": "stretches Al–O"}, {"frequency_cm-1": 651, "symmetry": "Au", "relative_intensity": 13, "raman_active": false, "kinetic_energy": "O 66%, Al 32%", "motion": "stretches Al–O"}, {"frequency_cm-1": 665, "symmetry": "Ag", "relative_intensity": null, "raman_active": true, "kinetic_energy": "O 65%, Al 34%", "motion": "stretches Al–O"}, {"frequency_cm-1": 669, "symmetry": "Au", "relative_intensity": 10, "raman_active": false, "kinetic_energy": "O 54%, Al 38%", "motion": "stretches Al–O"}, {"frequency_cm-1": 686, "symmetry": "Ag", "relative_intensity": null, "raman_active": true, "kinetic_energy": "O 61%, Al 37%", "motion": "stretches Al–O"}, {"frequency_cm-1": 753, "symmetry": "Au", "relative_intensity": 22, "raman_active": false, "kinetic_energy": "O 84%", "motion": "stretches Al–O and Ge–O"}, {"frequency_cm-1": 771, "symmetry": "Au", "relative_intensity": 7, "raman_active": false, "kinetic_energy": "O 91%", "motion": "stretches Ge–O and Al–O"}, {"frequency_cm-1": 778, "symmetry": "Ag", "relative_intensity": null, "raman_active": true, "kinetic_energy": "O 90%", "motion": "stretches Ge–O and Al–O"}, {"frequency_cm-1": 782, "symmetry": "Ag", "relative_intensity": null, "raman_active": true, "kinetic_energy": "O 89%", "motion": "stretches Ge–O and Al–O"}, {"frequency_cm-1": 793, "symmetry": "Ag", "relative_intensity": null, "raman_active": true, "kinetic_energy": "O 88%", "motion": "stretches Ge–O"}, {"frequency_cm-1": 793, "symmetry": "Au", "relative_intensity": 49, "raman_active": false, "kinetic_energy": "O 88%", "motion": "stretches Ge–O"}, {"frequency_cm-1": 796, "symmetry": "Ag", "relative_intensity": null, "raman_active": true, "kinetic_energy": "O 85%", "motion": "stretches Ge–O"}, {"frequency_cm-1": 806, "symmetry": "Au", "relative_intensity": 5, "raman_active": false, "kinetic_energy": "O 89%", "motion": "stretches Ge–O"}, {"frequency_cm-1": 812, "symmetry": "Ag", "relative_intensity": null, "raman_active": true, "kinetic_energy": "O 89%", "motion": "stretches Ge–O and Al–O"}, {"frequency_cm-1": 820, "symmetry": "Au", "relative_intensity": 13, "raman_active": false, "kinetic_energy": "O 89%", "motion": "stretches Ge–O and Al–O"}, {"frequency_cm-1": 840, "symmetry": "Au", "relative_intensity": 3, "raman_active": false, "kinetic_energy": "O 89%", "motion": "stretches Ge–O and Al–O"}, {"frequency_cm-1": 850, "symmetry": "Ag", "relative_intensity": null, "raman_active": true, "kinetic_energy": "O 92%", "motion": "stretches Ge–O"}, {"frequency_cm-1": 862, "symmetry": "Au", "relative_intensity": 21, "raman_active": false, "kinetic_energy": "O 92%", "motion": "stretches Ge–O and Al–O"}, {"frequency_cm-1": 863, "symmetry": "Ag", "relative_intensity": null, "raman_active": true, "kinetic_energy": "O 91%", "motion": "stretches Ge–O and Al–O"}, {"frequency_cm-1": 874, "symmetry": "Ag", "relative_intensity": null, "raman_active": true, "kinetic_energy": "O 90%", "motion": "stretches Ge–O and Al–O"}, {"frequency_cm-1": 881, "symmetry": "Au", "relative_intensity": 4, "raman_active": false, "kinetic_energy": "O 89%", "motion": "stretches Ge–O"}]}, "ground_state": {"method": "r²SCAN", "program": "dft", "energy_above_hull_meV_per_atom": 0, "magnetic_order": "none"}, "notes_on_the_results": {"notes": ["The second strongest line, at 545 cm⁻¹, is 93% as strong as the strongest, so a small error could make them change places.", "The Born charges, as means over directions and each element's atoms, are 3.09 for Al, 3.33 for Ge and −1.90 for O. A line's dipole needn't follow from the mean Born charges, since their principal values run from −2.60 to −1.25 for O."]}, "run_times": {"this_property": ["r²SCAN DFPT Γ-point phonons, permittivity and Born charges with their ground state (32 atoms, 36 k-points, further k-points of its own for the field's response): 1.8 min on 16 vCPUs (AMD EPYC)."]}}